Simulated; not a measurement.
{"material": "Imma Zn₂SnO₄(001) [spinel (100)] on Cmce Ba₂PdF₆(100)", "family": "junctions of semiconductors and insulators", "design": {"substrate": "Ba2PdF6", "film": "Zn2SnO4", "fit": 1}, "method": "One abrupt interface between two stoichiometric slabs in vacuum, at 0 K, with the film strained to the substrate. Indices are on the axes of each space group's standard setting. Each crystal was relaxed beforehand in r²SCAN+rVV10 in VASP. The learned potential PET-MAD ranked its faces and endings, and with D3 chose the arrangement, and but for magnetic metals and some other magnets set the film's thinning and inner displacements and each slab's far face, which DFT holds as they are. r²SCAN+rVV10 in our DFT code (PAW, 480 eV, dipole correction) relaxed up to 6 Å on each side of the interface, and the same atoms of each slab alone, for up to three pairs of endings. The values are those of the pair with the highest work of separation less the cost of its two cuts, which is the potential's less what the bare slabs gain in DFT. Band edges are those of the unstrained bulk crystals in HSE06, plus any spin–orbit shift from r²SCAN in VASP, lined up by the atoms' potentials in each slab's middle, and followed to the interface along any field there.", "check_against_measurements": {"summary": "The valence offsets were compared with published measurements on 103 pairs, whatever face was measured, and the conduction offsets on 40, many of them derived from measured gaps. They were 0.91 and 0.93 eV off (root mean square). Half of the valence offsets were within 0.38 eV, but 19 missed by over 1 eV, and the worst by 3.9 eV. Sorted afterwards, those with a face that is said to be made neutral by a partly filled plane, or with a warning of a field, did no better than predicting no change, and those with a gap of over 6 eV were about 1.2 eV off. The work and the dipole are unchecked. About a fifth of the library was added after this comparison: most of its magnets, ordered alloys and semimetals, every crystal of over 24 atoms, and those with Pr, Nd or a noble gas.", "properties": {"valence offset": {"bar": "missed, with a mean error in a change of 0.92 eV, against a bar of 0.35 and 1.76 for predicting no change", "least_change_taken_as_resolved": "0.95 eV"}, "conduction offset": {"bar": "missed, with a mean error in a change of 0.70 eV, against a bar of 0.35 and 1.42 for predicting no change", "least_change_taken_as_resolved": "0.95 eV"}}}, "known_limit": "Our DFT code often warns that a k-mesh, which is shifted off Γ, lacks the crystal's symmetry. For 107 bulk crystals with that warning, the HSE06 gaps were within 0.1 eV of VASP's. Its effect on the slabs is untested.", "warnings": ["Zn₂SnO₄ is a small ordered cell, which stands for a crystal whose mixed atoms are usually disordered. Its gap and band edges may differ from a random one's by a few tenths of an eV.", "Nothing tests how far the two crystals would react in time, or whether this interface could be grown. Other faces, endings or oxygen contents can give very different values."], "caution": "Some of these results are doubtful; see the notes after them.", "substrate": {"formula": "Ba2PdF6", "space_group": "Cmce", "lattice_lengths_A": [17.05, 6.141, 6.14], "face": "(100)", "cells_in_the_ending": 1, "outer_planes_before_relaxing": "F₂, Ba₂ at 1.5 Å, F₄ at 2.9 Å (the cut goes through a plane of F₄, and leaves it partly filled, with F₂)", "on_the_relaxed_bare_face": "each element's outermost atom lies at a depth of 0.0 Å for F, 1.0 Å for Ba and 3.7 Å for Pd", "hse06_gap_eV": 4.02, "r2scan_rvv10_gap_without_spin_orbit_coupling_eV": 2.19, "spin_orbit_coupling_included": true, "bare_ionisation_energy_eV": 7.14, "bare_electron_affinity_eV": 3.11}, "film": {"formula": "Zn2SnO4", "space_group": "Imma", "lattice_lengths_A": [5.984, 6.236, 8.66], "face": "(001)", "cells_in_the_ending": 1, "outer_planes_before_relaxing": "Sn₂O₄, Zn at 1.2 Å, Zn₂O₄ at 2.2 Å", "on_the_relaxed_bare_face": "each element's outermost atom lies at a depth of 0.0 Å for O, 0.2 Å for Sn and 1.1 Å for Zn", "note": "The lattice lengths are the unstrained crystal's, and the bare levels the strained film's.", "hse06_gap_eV": 2.82, "r2scan_rvv10_gap_without_spin_orbit_coupling_eV": 1.53, "spin_orbit_coupling_included": true, "bare_ionisation_energy_eV": 6.81, "bare_electron_affinity_eV": 3.99}, "fit": "1 cell of Zn₂SnO₄(001) on 1 of Ba₂PdF₆(100), with [010] along [001], in 37.7 Å² and 138 atoms; the film is strained by +2.6% and −1.5% in the plane and −0.5% along its normal", "values": {"valence_offset_eV": 1.95, "conduction_offset_eV": 0.74, "work_of_separation_J_per_m2": 1.33, "shortest_distance_across_A": 2.09, "interface_dipole_eV": 1.62, "alignment": "staggered (type II), with the lower conduction edge in Ba₂PdF₆ and the higher valence edge in Zn₂SnO₄"}, "standard_errors": {"valence_offset_eV": 0.08, "conduction_offset_eV": 0.08, "interface_dipole_eV": 0.08}, "definitions": {"valence_offset_eV": "The film's valence edge less the substrate's.", "conduction_offset_eV": "The film's conduction edge less the substrate's.", "work_of_separation_J_per_m2": "The energy to part the interface into two relaxed slabs, with the film still strained.", "shortest_distance_across_A": "The shortest distance between an atom of the substrate and one of the film.", "interface_dipole_eV": "How far joining raises the film's levels against the substrate's, from where a common vacuum level puts them.", "standard_errors": "Rough allowances for tied endings, a field in a slab, charge in r²SCAN's bands or a semimetal's gap on the k-mesh. They aren't statistical, and leave out the method's own error."}, "search": ["the learned potential PET-MAD, with D3's dispersion, relaxed 32 placings of 2 pairs of endings, and has a work of separation of 1.34 J/m² for this one", "Ba₂PdF₆ ends, before relaxing and in one cell of its face, in F₂, Ba₂ at 1.5 Å, F₄ at 2.9 Å (the cut goes through a plane of F₄, and leaves it partly filled, with F₂)", "Zn₂SnO₄ ends, before relaxing and in one cell of its face, in Sn₂O₄, Zn at 1.2 Å, Zn₂O₄ at 2.2 Å", "Zn₂SnO₄'s indices are on its ordered cell's axes, and its (001) is the (100) face of its parent spinel"], "other_endings": ["in the same DFT with Zn₂SnO₄ ending in Zn, Zn₂O₄ at 0.9 Å, Zn at 1.9 Å, which ranks 0.15 J/m² behind: valence offset +0.60 eV, conduction offset −0.61 eV, dipole +0.36 eV and work of separation 1.18 J/m², with a bare ionisation energy of 6.90 eV for Zn₂SnO₄ and Zn–F nearest across (its joined cell's furthest atom, of F, moved 2.44 Å; less sure, for a rearranged joined cell and a rearranged bare slab)"], "bonding": "shortest distance across 2.09 Å (Sn–F, the film's atom first); contacts within 1.17 times their covalent radii and 0.7 Å of both atoms' shortest: Sn–F 5.3 per nm² at 2.09 Å, O–Ba 5.3 per nm² at 2.62–2.92 Å", "structure": {"cell_A": [[6.14, 0.0, 0.0], [0.0, 6.141, 0.0], [0.0, 0.0, 64.0]], "symbols": "F F Ba Ba F F F F Pd Pd F F F F Ba Ba F F F F Ba Ba F F F F Pd Pd F F F F Ba Ba F F F F Ba Ba F F F F Pd Pd F F F F Ba Ba F F Zn O O Zn Zn O O Zn O O Sn Sn O O Zn O O Zn Zn O O Zn O O Sn Sn O O Zn O O Zn Zn O O Zn O O Sn Sn O O Zn O O Zn Zn O O Zn O O Sn Sn O O Zn O O Zn Zn O O Zn O O Sn Sn O O Zn O O Zn Zn O O Zn O O Sn Sn O O", "substrate_atoms": 54, "positions_from_the_learned_potential_A": [[4.66, 4.65, 6.67], [1.49, 1.49, 6.66], [3.07, 6.14, 7.88], [0.01, 3.07, 7.88], [4.07, 4.06, 9.29], [5.14, 1.0, 9.23], [2.09, 2.08, 9.29], [1.0, 5.14, 9.22], [3.07, 3.07, 10.67], [0.0, 0.0, 10.64], [2.08, 2.09, 12.05], [0.99, 5.16, 12.05], [4.06, 4.05, 12.05], [5.15, 0.98, 12.05], [3.07, 0.0, 13.38], [0.0, 3.07, 13.38], [4.6, 1.57, 14.91], [1.53, 1.5, 14.91], [1.53, 4.57, 14.91], [4.6, 4.64, 14.91], [3.07, 3.07, 16.44], [0.0, 0.0, 16.44], [4.06, 0.98, 17.77], [5.15, 4.05, 17.77], [2.08, 5.16, 17.77], [0.99, 2.09, 17.77], [3.07, 0.0, 19.17], [0.0, 3.07, 19.17], [2.08, 5.16, 20.58], [0.99, 2.09, 20.58], [4.06, 0.98, 20.58], [5.15, 4.05, 20.58], [3.07, 3.07, 21.91], [0.0, 0.0, 21.91], [4.6, 4.64, 23.44], [1.53, 4.57, 23.44], [1.53, 1.5, 23.44], [4.6, 1.57, 23.44], [3.07, 0.0, 24.97], [0.0, 3.07, 24.97], [4.03, 4.03, 26.37], [5.01, 1.16, 26.46], [2.01, 2.11, 26.47], [0.79, 5.3, 26.12], [3.1, 3.06, 27.83], [6.14, 0.08, 27.68], [2.07, 2.32, 29.37], [0.96, 4.97, 28.83], [4.29, 3.83, 29.19], [5.5, 1.16, 29.22], [3.19, 0.0, 29.48], [0.1, 3.16, 31.02], [1.62, 5.52, 31.34], [4.8, 5.51, 31.32], [0.14, 2.75, 57.34], [4.61, 5.83, 57.06], [1.8, 5.83, 57.06], [3.2, 1.03, 56.92], [3.2, 4.49, 56.93], [1.89, 2.76, 56.89], [4.52, 2.76, 56.89], [0.13, 5.83, 56.18], [3.2, 1.35, 54.78], [3.2, 4.17, 54.77], [1.69, 2.76, 54.78], [4.72, 2.76, 54.78], [0.14, 4.14, 54.85], [0.13, 1.38, 54.86], [3.2, 5.83, 53.62], [1.55, 2.76, 52.75], [4.86, 2.76, 52.75], [0.14, 4.3, 52.67], [0.13, 1.23, 52.67], [4.85, 5.83, 52.55], [1.56, 5.83, 52.55], [3.21, 2.76, 51.7], [0.14, 4.41, 50.51], [0.14, 1.12, 50.51], [4.74, 5.83, 50.51], [1.67, 5.83, 50.51], [3.21, 1.12, 50.51], [3.21, 4.41, 50.51], [0.14, 2.76, 49.33], [4.63, 5.83, 48.48], [1.78, 5.83, 48.48], [3.2, 1.23, 48.36], [3.2, 4.3, 48.36], [1.78, 2.76, 48.25], [4.63, 2.76, 48.25], [0.14, 5.83, 47.39], [3.21, 1.34, 46.21], [3.21, 4.19, 46.21], [1.67, 2.76, 46.21], [4.74, 2.76, 46.21], [0.14, 4.19, 46.21], [0.14, 1.34, 46.21], [3.21, 5.83, 45.02], [1.56, 2.76, 44.17], [4.85, 2.76, 44.17], [0.14, 4.3, 44.05], [0.13, 1.23, 44.06], [4.85, 5.83, 43.94], [1.56, 5.83, 43.94], [3.21, 2.76, 43.08], [0.14, 4.41, 41.9], [0.14, 1.12, 41.9], [4.74, 5.83, 41.9], [1.67, 5.83, 41.9], [3.21, 1.12, 41.9], [3.21, 4.41, 41.9], [0.14, 2.76, 40.72], [4.63, 5.83, 39.86], [1.78, 5.83, 39.86], [3.2, 1.23, 39.75], [3.2, 4.3, 39.75], [1.78, 2.76, 39.63], [4.63, 2.76, 39.63], [0.14, 5.83, 38.78], [3.21, 1.34, 37.63], [3.21, 4.18, 37.63], [1.67, 2.75, 37.59], [4.75, 2.75, 37.59], [0.14, 4.18, 37.6], [0.14, 1.34, 37.61], [3.21, 5.83, 36.45], [1.57, 2.76, 35.56], [4.85, 2.76, 35.56], [0.14, 4.31, 35.46], [0.14, 1.26, 35.39], [4.86, 5.87, 35.41], [1.56, 5.87, 35.42], [3.21, 2.73, 34.43], [0.14, 4.44, 33.38], [0.14, 1.04, 33.24], [4.73, 5.82, 33.37], [1.69, 5.82, 33.38], [3.21, 1.07, 33.21], [3.21, 4.42, 33.36]], "relaxed_positions_A": [[4.66, 4.65, 6.67], [1.49, 1.49, 6.66], [3.07, 6.14, 7.88], [0.01, 3.07, 7.88], [4.07, 4.06, 9.29], [5.14, 1.0, 9.23], [2.09, 2.08, 9.29], [1.0, 5.14, 9.22], [3.07, 3.07, 10.67], [0.0, 0.0, 10.64], [2.08, 2.09, 12.05], [0.99, 5.16, 12.05], [4.06, 4.05, 12.05], [5.15, 0.98, 12.05], [3.07, 0.0, 13.38], [0.0, 3.07, 13.38], [4.6, 1.57, 14.91], [1.53, 1.5, 14.91], [1.53, 4.57, 14.91], [4.6, 4.64, 14.91], [3.07, 3.07, 16.44], [0.0, 0.0, 16.44], [4.06, 0.98, 17.77], [5.15, 4.05, 17.77], [2.08, 5.16, 17.77], [0.99, 2.09, 17.77], [3.07, 0.0, 19.17], [0.0, 3.07, 19.17], [2.08, 5.16, 20.58], [0.99, 2.09, 20.58], [4.06, 0.98, 20.58], [5.15, 4.05, 20.58], [3.07, 3.07, 21.91], [0.0, 0.0, 21.91], [4.6, 4.64, 23.44], [1.53, 4.57, 23.44], [1.53, 1.5, 23.44], [4.6, 1.57, 23.44], [3.07, 0.0, 24.97], [0.0, 3.07, 24.97], [4.0, 4.0, 26.31], [4.94, 1.21, 26.47], [1.99, 2.1, 26.46], [0.7, 5.39, 25.99], [3.1, 3.06, 27.81], [6.13, 0.11, 27.62], [2.1, 2.33, 29.37], [1.04, 4.99, 28.68], [4.34, 3.84, 29.12], [5.55, 1.13, 29.21], [3.21, 0.0, 29.52], [0.11, 3.11, 31.1], [1.61, 5.45, 31.28], [4.82, 5.45, 31.29], [0.14, 2.76, 57.3], [4.62, 5.84, 57.02], [1.81, 5.84, 57.03], [3.21, 1.03, 56.89], [3.21, 4.5, 56.89], [1.89, 2.76, 56.86], [4.53, 2.77, 56.86], [0.14, 5.84, 56.15], [3.21, 1.36, 54.74], [3.21, 4.18, 54.74], [1.7, 2.77, 54.74], [4.73, 2.77, 54.75], [0.14, 4.15, 54.82], [0.14, 1.39, 54.82], [3.21, 5.84, 53.59], [1.56, 2.77, 52.71], [4.87, 2.77, 52.71], [0.14, 4.3, 52.63], [0.14, 1.23, 52.63], [4.86, 5.84, 52.52], [1.57, 5.84, 52.52], [3.21, 2.77, 51.66], [0.14, 4.42, 50.48], [0.14, 1.12, 50.48], [4.75, 5.84, 50.48], [1.68, 5.84, 50.48], [3.21, 1.12, 50.48], [3.21, 4.42, 50.48], [0.14, 2.77, 49.3], [4.64, 5.84, 48.44], [1.79, 5.84, 48.44], [3.21, 1.23, 48.33], [3.21, 4.3, 48.33], [1.79, 2.77, 48.21], [4.64, 2.77, 48.21], [0.14, 5.84, 47.36], [3.21, 1.35, 46.17], [3.21, 4.19, 46.17], [1.68, 2.77, 46.17], [4.75, 2.77, 46.17], [0.14, 4.19, 46.17], [0.14, 1.35, 46.17], [3.21, 5.84, 44.99], [1.57, 2.77, 44.13], [4.86, 2.77, 44.13], [0.14, 4.3, 44.02], [0.14, 1.23, 44.02], [4.86, 5.84, 43.91], [1.57, 5.84, 43.9], [3.21, 2.77, 43.05], [0.14, 4.42, 41.87], [0.14, 1.12, 41.87], [4.75, 5.84, 41.87], [1.68, 5.84, 41.87], [3.21, 1.12, 41.87], [3.21, 4.42, 41.87], [0.14, 2.77, 40.68], [4.64, 5.84, 39.83], [1.79, 5.84, 39.83], [3.21, 1.23, 39.71], [3.21, 4.3, 39.71], [1.79, 2.77, 39.6], [4.64, 2.77, 39.6], [0.14, 5.84, 38.74], [3.21, 1.35, 37.59], [3.21, 4.18, 37.58], [1.68, 2.76, 37.56], [4.75, 2.76, 37.56], [0.14, 4.19, 37.56], [0.14, 1.35, 37.57], [3.21, 5.84, 36.44], [1.57, 2.76, 35.53], [4.85, 2.76, 35.53], [0.14, 4.31, 35.44], [0.14, 1.26, 35.38], [4.85, 5.88, 35.36], [1.57, 5.88, 35.36], [3.21, 2.74, 34.42], [0.14, 4.45, 33.36], [0.14, 1.04, 33.15], [4.73, 5.82, 33.34], [1.7, 5.82, 33.34], [3.21, 1.07, 33.13], [3.22, 4.42, 33.33]], "largest_force_eV_per_A": 0.029}, "notes_on_the_results": {"warnings": ["The slab of Ba₂PdF₆ carries a field, by which its levels are put 0.29 eV lower at the interface than in its middle. The values are less sure for that.", "Ba₂PdF₆'s bare levels, and so the dipole, are those of its partly filled plane, and may be far from a real surface's. So may the line-up, where the crystals hardly bond.", "The slab of Zn₂SnO₄ carries a field, by which its levels are put 0.43 eV higher at the interface than in its middle. The values are less sure for that.", "The joined cell has rearranged, moving an atom of F in Ba₂PdF₆ by 2.3 Å, and another search could end elsewhere.", "Alone, the slab of Ba₂PdF₆ has rearranged, moving an atom of F by 2.6 Å. Its bare levels are that slab's, and the work is measured against it."]}, "run_times": ["structure search with the learned potential PET-MAD and D3 (138 atoms): 521 s on 16 vCPUs (AMD EPYC).", "r²SCAN+rVV10 potentials and edges of a bulk crystal in our DFT code, 2 runs (14 to 18 atoms): 8 to 10 s each on 16 vCPUs (AMD EPYC).", "HSE06 band edges of a bulk crystal in our DFT code, 2 runs (14 to 18 atoms): 13 to 15 s each on 16 vCPUs (AMD EPYC).", "r²SCAN+rVV10 relaxation of a slab in our DFT code, 5 runs (54 to 138 atoms): 158 to 1,338 s each on 16 vCPUs (Intel Xeon).", "r²SCAN+rVV10 single point of a slab in our DFT code, 5 runs (54 to 138 atoms): 50 to 371 s each on 16 vCPUs (Intel Xeon)."]}